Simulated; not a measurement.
{"title": "Diffusion of Ar through Ti₂N, as an interstitial", "series": ["Ar in conducting nitrides, between the sites", "Light impurities in Ti₂N, between the sites"], "method": "Plane-wave PAW DFT in VASP 6.6.1, in a neutral periodic cell of the ideal crystal, of fixed size, with no spin–orbit coupling. The supercells have no spin, though PBEsol tested the guest's main structures for a moment. The learned potentials PET-MAD-S 1.6 and PET-OMat-S 1.0 proposed structures and shaped the optimiser's steps, and give none of the values. r²SCAN relaxed them with quicker settings: a coarse 2×2×2 k-mesh, a smearing of 0.2 eV, a cutoff of 400 eV, and softer PAW datasets, some with fewer semicore shells. Those also gave the guest's force constants, by central differences with the host held still. Its final energies are single points at 500 eV, with the recommended or harder datasets, on a 5×5×5 mesh in the coarse mesh's density (Harris's energy), extrapolated from a smearing of 0.1 eV to none. For those each structure was given any symmetry that it had within 0.1 Å, and stretched to those datasets' lattice, which was relaxed at 800 eV. r²SCAN+rVV10, PBEsol and RPBE gave single points at those structures on the coarse mesh, stretched to each one's own lattice (for r²SCAN+rVV10 only to first order, by the pressure), and take r²SCAN's correction for the mesh and its force constants. Each relaxed its own gases and elements.", "search": "Between them the potentials found 32 forms and tried 133 paths. r²SCAN's runs on those that could matter numbered 45 for single points, 3 for relaxations and 7 for searches for saddles. Each new saddle that converged was followed down to its ends. Twenty random cases were searched again, harder and from another seed but with the same potentials. They gave no path that was over 0.02 eV (1%) lower. The guest may push out a host atom that stays near, but the crystal has no other defect. In a real film, grain boundaries are often much faster than the lattice.", "definitions": "A migration barrier is the highest saddle of the lowest path found on which the guest can travel without end in those directions, over its lowest form. Directions are on the conventional cell's three axes. The diffusivity is a lone interstitial's, from harmonic transition-state theory for each hop found, summed over the crystal's network of them. It counts only the guest's own vibrations, and leaves out the host's, tunnelling, recrossing, expansion, melting and changes of phase. The theory fails where a barrier is under a few kT, and an error of 0.1 eV is 0.75 decades at 400 °C. The activation energy and D₀ are those of the tangent to ln D against 1/kT. The permeability is the interstitials' steady flux times a film's thickness, with 1 bar of each named gas on one side and no guest on the other. It assumes a dilute solution, surfaces in equilibrium with the gases, and that no compound of the guest forms, so under a reactive gas it's only a coefficient, to be scaled down to the guest's real activity. A relaxation volume is the defect's swelling of the crystal at a fixed shape: the rise in the cell's pressure times its volume, over the bulk modulus for an even scaling of the perfect crystal. A free crystal's can differ much where the crystal is anisotropic or its atoms shift under pressure, and a small one even in sign. The strain energy is roughly what the even swelling would release, and hasn't been taken off.", "known_errors": "We found no sound measurement for this sort of guest and host, so these values are unchecked. In tests, a still finer mesh moved barriers by up to 0.04 eV (3%) in eight cases, harder datasets at 600 eV by up to 0.01 eV (1%) in six, and a self-consistent density by as much in five. The fine mesh's own correction can be 0.2 eV (about 10%), so the path that the coarse one chose may not be quite the lowest. The cell's size wasn't tested. Relaxation volumes come from the coarse mesh, and were up to 12% off for five interstitials, and probably about 20% for copper's vacancy, though one doubtful test gave 50%. A hop that seemed to lie well under the highest had only one single point, which can miss its top.", "doubts": ["Some of these results are doubtful; see the notes after them."], "host": {"name": "Ti₂N", "structure": "anti-rutile", "space_group": "P4_2/mnm (136)", "r²SCAN lattice constants, Å": [4.943, 4.943, 3.028], "r²SCAN bulk modulus, under a uniform stretch with no relaxation, GPa": 217, "supercell": "96 sites, about 12 Å or more from their images", "formation energy, eV per atom": {"r²SCAN": -1.45, "r²SCAN+rVV10": -1.51, "PBEsol": -1.47, "RPBE": -1.18}, "r²SCAN mean Bader charges, e": {"Ti": 1.01, "N": -2.02}}, "traps": "In r²SCAN, the N vacancy binds this guest by 1.11 eV. In r²SCAN, the Ti vacancy binds this guest by 3.69 eV. Such traps lower the effective diffusivity, but not the steady permeation by interstitials.", "values": {"migration barrier along [0 0 1], eV": {"static": {"r²SCAN": 0.03, "r²SCAN+rVV10": 0.03, "PBEsol": 0.0, "RPBE": 0.0}, "with zero-point energies": {"r²SCAN": 0.02, "r²SCAN+rVV10": 0.03, "PBEsol": -0.01, "RPBE": -0.01}}, "migration barrier in all three dimensions, eV": {"static": {"r²SCAN": 2.55, "r²SCAN+rVV10": 2.62, "PBEsol": 2.68, "RPBE": 2.3}, "with zero-point energies": {"r²SCAN": 2.54, "r²SCAN+rVV10": 2.61, "PBEsol": 2.66, "RPBE": 2.28}}, "agreement": "r²SCAN, r²SCAN+rVV10, PBEsol and RPBE put the lowest static barrier from 0.00 to 0.03 eV.", "diffusivity in the fastest direction": {"direction, in r²SCAN at 400 °C": "along [0 0 1]", "log₁₀ D, with D in m²/s": {"100 °C": {"r²SCAN": -7.6, "r²SCAN+rVV10": -7.7}, "400 °C": {"r²SCAN": -7.5, "r²SCAN+rVV10": -7.5}, "800 °C": {"r²SCAN": -7.5, "r²SCAN+rVV10": -7.5}}, "activation energy at 400 °C, eV": {"r²SCAN": 0.02, "r²SCAN+rVV10": 0.02}, "log₁₀ D₀ at 400 °C, with D₀ in m²/s": {"r²SCAN": -7.4, "r²SCAN+rVV10": -7.4}}, "diffusivity in the slowest direction": {"direction, in r²SCAN at 400 °C": "within the (0 0 1) plane", "log₁₀ D, with D in m²/s": {"100 °C": {"r²SCAN": -40.8, "r²SCAN+rVV10": -41.7, "PBEsol": -42.5, "RPBE": -37.5}, "400 °C": {"r²SCAN": -25.6, "r²SCAN+rVV10": -26.1, "PBEsol": -26.5, "RPBE": -23.8}, "800 °C": {"r²SCAN": -18.6, "r²SCAN+rVV10": -18.9, "PBEsol": -19.1, "RPBE": -17.4}}, "activation energy at 400 °C, eV": {"r²SCAN": 2.52, "r²SCAN+rVV10": 2.59, "PBEsol": 2.66, "RPBE": 2.27}, "log₁₀ D₀ at 400 °C, with D₀ in m²/s": {"r²SCAN": -6.7, "r²SCAN+rVV10": -6.7, "PBEsol": -6.6, "RPBE": -6.8}}, "log₁₀ of the permeability in the fastest direction, in atoms m⁻¹ s⁻¹": {"under Ar": {"100 °C": {"r²SCAN": -94.9, "r²SCAN+rVV10": -92.2}, "400 °C": {"r²SCAN": -46.0, "r²SCAN+rVV10": -44.5}, "800 °C": {"r²SCAN": -23.3, "r²SCAN+rVV10": -22.4}}}}, "the lowest form, in r²SCAN": {"form": "The guest lies 1.78 Å from the nearest site, which is one of Ti.", "guest's nearest atoms' distances, Å": {"Ti": [2.29, 2.29, 2.42, 2.42, 2.55, 2.55], "N": [2.57, 2.57, 2.8, 2.8, 2.96, 2.96]}, "guest's Bader charge, e": -0.39, "guest's Bader volume, Å³": 14.0, "quanta of the guest's vibrations, meV": [15, 31, 49], "relaxation volume, Å³": 12.5, "strain energy of the fixed cell, eV": 0.09, "atoms around the guest (x y z from it, Å)": "Ti -1.81 1.39 0.18; Ti 1.81 -1.39 0.18; Ti 1.11 1.61 -1.43; Ti -1.11 -1.61 -1.43; Ti -1.05 -1.56 1.72; Ti 1.05 1.56 1.72; N 0.02 2.57 0.16; N -0.02 -2.57 0.16; N -2.45 0.03 -1.35; N 2.45 -0.03 -1.35; N 2.46 -0.02 1.65; N -2.46 0.02 1.65; Ti 1.49 -1.04 -2.88; Ti -1.49 1.04 -2.88"}, "the highest saddle for travel along [0 0 1], in r²SCAN": {"on a hop in which": "the guest moves 1.21 Å", "form": "The guest lies 1.93 Å from the nearest site, which is one of Ti.", "guest's nearest atoms' distances, Å": {"Ti": [2.31, 2.31, 2.31, 2.31, 2.95, 2.95, 2.95, 2.95], "N": [2.62, 2.62, 2.62, 2.62]}, "guest's Bader charge, e": -0.39, "guest's Bader volume, Å³": 14.3, "quanta of the guest's vibrations across the path, meV": [44, 44], "relaxation volume, Å³": 12.9, "strain energy of the fixed cell, eV": 0.09, "atoms around the guest (x y z from it, Å)": "Ti -1.73 1.28 0.84; Ti 1.28 1.73 -0.84; Ti 1.73 -1.28 0.84; Ti -1.28 -1.73 -0.84; N 0.04 2.51 0.75; N -2.51 0.04 -0.75; N -0.04 -2.51 0.75; N 2.51 -0.04 -0.75; Ti 1.52 -1.04 -2.30; Ti -1.52 1.04 -2.30; Ti -1.04 -1.52 2.30; Ti 1.04 1.52 2.30; N 0.00 -2.49 -2.27; N 0.00 2.49 -2.27; N 2.49 0.00 2.27; N -2.49 0.00 2.27"}, "the highest saddle for travel in all three dimensions, in r²SCAN": {"on a hop in which": "an atom of N moves 2.34 Å", "form": "The guest lies 1.7 Å from the nearest site, which is one of Ti. Site with no atom of its own within 0.7 Å: N (2.5 Å from the guest). An atom of N (2.5 Å from the guest) lies off the sites, or shares one.", "guest's nearest atoms' distances, Å": {"Ti": [2.3, 2.32, 2.43, 2.43, 2.61, 2.61], "N": [2.5, 2.57, 2.82, 2.82, 2.96, 2.96]}, "guest's Bader charge, e": -0.35, "guest's Bader volume, Å³": 14.1, "quanta of the guest's vibrations, meV": [18, 32, 45], "relaxation volume, Å³": 19.1, "strain energy of the fixed cell, eV": 0.21, "atoms around the guest (x y z from it, Å)": "Ti -1.45 -1.79 0.00; Ti 1.37 1.87 0.00; Ti 1.56 -0.98 -1.58; Ti 1.56 -0.98 1.58; N -2.16 1.26 0.00; N 2.57 0.07 0.00; Ti -1.50 1.19 1.78; Ti -1.50 1.19 -1.78; N -0.03 -2.38 -1.51; N -0.03 -2.38 1.51; N 0.05 2.55 1.51; N 0.05 2.55 -1.51"}, "path": {"about": "These hops can be repeated without end, with any steps between forms that differ by under 0.35 Å, which are taken to have no barrier and aren't listed. Energies here are r²SCAN's with the quicker settings, which can be 0.1 eV or more off, over form A, which is the lowest. A form with no energy wasn't fully relaxed in DFT, and its shape may be a learned potential's.", "forms": {"A": {"energy, eV": 0.0, "form": "The guest lies 1.78 Å from the nearest site, which is one of Ti.", "guest's nearest atoms' distances, Å": {"Ti": [2.29, 2.29, 2.42, 2.42, 2.55, 2.55], "N": [2.57, 2.57, 2.8, 2.8, 2.96, 2.96]}}}, "hops": [{"from": "A", "to": "A", "in which": "the guest moves 1.21 Å", "top, eV": 0.02}]}, "notes_on_the_results": {"doubts": ["At a limiting saddle it's mostly the host's atoms that move, so its prefactor assumes a quantum of 20 meV for them.", "In at least one method the saddle hardly lies above the resting form, or lies below it, so that method's barrier is too small to resolve at these structures.", "With zero-point energies the barrier is under 2 kT at 400 °C, so the diffusivities are only rough."]}, "run_times": ["a perfect crystal, relaxed in r²SCAN in VASP, 3 runs (2 to 6 atoms): 251 to 733 s each on 32 vCPUs (AMD EPYC).", "a perfect crystal, relaxed in PBEsol in VASP, 2 runs (2 to 6 atoms): 151 to 274 s each on 32 vCPUs (AMD EPYC).", "a perfect crystal, relaxed in RPBE in VASP, 2 runs (2 to 6 atoms): 138 to 356 s each on 32 vCPUs (AMD EPYC).", "a perfect crystal, relaxed in r²SCAN+rVV10 in VASP, 2 runs (2 to 6 atoms): 262 to 599 s each on 32 vCPUs (AMD EPYC).", "a reference gas, relaxed in r²SCAN in VASP, with its vibrations, 2 runs (1 to 2 atoms): 55 to 351 s each on 16 vCPUs (AMD EPYC).", "a reference gas, relaxed in PBEsol in VASP, with its vibrations, 2 runs (1 to 2 atoms): 25 to 131 s each on 16 vCPUs (AMD EPYC, Intel Xeon).", "a reference gas, relaxed in RPBE in VASP, with its vibrations, 2 runs (1 to 2 atoms): 31 to 185 s each on 16 vCPUs (AMD EPYC).", "a reference gas, relaxed in r²SCAN+rVV10 in VASP, with its vibrations, 2 runs (1 to 2 atoms): 80 to 1,448 s each on 16 vCPUs (AMD EPYC, Intel Xeon).", "single points in r²SCAN and r²SCAN+rVV10 in VASP, with Bader charges by critic2, and r²SCAN's levels on the fine mesh, 9 runs (96 to 97 atoms): 4,085 to 8,174 s each on 32 vCPUs (AMD EPYC, Intel Xeon).", "a PBEsol single point in VASP, on the coarse mesh, 9 runs (96 to 97 atoms): 447 to 809 s each on 16 vCPUs (AMD EPYC, Intel Xeon).", "a RPBE single point in VASP, on the coarse mesh, 9 runs (96 to 97 atoms): 679 to 1,399 s each on 16 vCPUs (AMD EPYC, Intel Xeon).", "a search for forms and paths with the learned potential PET-MAD-S 1.6, which only proposes structures (97 atoms): 788 s on 8 vCPUs (Intel Xeon).", "a search for forms and paths with the learned potential PET-OMat-S 1.0, which only proposes structures (97 atoms): 1,702 s on 8 vCPUs (Intel Xeon).", "the choice of the next runs, with any further paths from the learned potential PET-MAD-S 1.6, 11 runs: 2 to 34 s each on 4 vCPUs (AMD EPYC, Intel Xeon).", "a r²SCAN single point in VASP, to screen a proposed structure, 45 runs (97 atoms): 480 to 1,302 s each on 16 vCPUs (AMD EPYC, Intel Xeon).", "a r²SCAN relaxation in VASP, with the guest's force constants, 3 runs (97 atoms): 1,661 to 3,694 s each on 32 vCPUs (AMD EPYC, Intel Xeon).", "a r²SCAN search for a saddle in VASP, with the guest's force constants and a descent to its ends, 7 runs (97 atoms): 1,686 to 8,254 s each on 32 vCPUs (AMD EPYC, Intel Xeon).", "PBEsol single points in VASP, with and without spin, 2 runs (97 atoms): 1,651 to 1,708 s each on 16 vCPUs (AMD EPYC, Intel Xeon)."]}